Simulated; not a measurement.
{"material": "amorphous Al₅₇Si₄₃ oxynitride with 39% N", "family": "silicate, aluminate and oxynitride glasses", "design": {"Al": 57, "Mg": 0, "Sr": 0, "La": 0, "Y": 0, "Sc": 0, "Ta": 0, "Ti": 0, "nitrogen": 39}, "nominal_atomic_percent": {"Al": 23.41, "Si": 17.66, "O": 35.95, "N": 22.98}, "method": "One small cell of this glass, which a learned potential quenched from the melt. r²SCAN in the DFT code relaxed the atoms without spin, in a cell whose volume the potential had set, and HSE06 was run on the result. A gap lies between a cell's highest filled and lowest empty levels at Γ, so tail and defect states count. The formation energy is from the elements' crystals and O₂ and N₂ molecules, with no correction. The quench is many orders of magnitude faster than any real melt's, and the glass has no hydrogen or pores, so a deposited film may be denser or lighter. This composition may crystallise, unmix or lose nitrogen when it is really melted.", "check_against_measurements": "None of these values has been checked against measurements.", "atoms_in_the_cell": {"Al": 18, "N": 18, "O": 28, "Si": 14}, "shows_crystalline_order": false, "formation_energy_ev_per_atom": -2.231, "r2scan_gap_ev": 3.134, "hse06_gap_ev": 4.033, "relaxation": {"converged": true, "steps": 7, "energy_change_ev": -0.119, "largest_force_left_ev_per_angstrom": 0.045}, "structure_from_the_learned_potential": {"cubic_cell_side_angstrom": 9.723, "positions_angstrom": {"Al": [[8.752, 3.745, 8.487], [5.715, 8.422, 8.221], [4.509, 3.59, 8.61], [0.437, 8.105, 9.633], [1.247, 5.34, 3.468], [5.951, 6.809, 1.297], [2.266, 3.474, 1.123], [3.632, 5.31, 5.967], [8.741, 6.585, 7.631], [3.603, 7.359, 3.405], [4.935, 2.098, 1.312], [5.305, 1.728, 5.994], [9.313, 5.749, 1.236], [2.766, 0.028, 1.464], [5.638, 4.973, 3.616], [3.345, 2.807, 3.961], [1.678, 5.329, 8.484], [0.463, 8.157, 3.041]], "N": [[8.621, 3.611, 0.636], [0.204, 6.34, 9.097], [9.194, 6.072, 5.965], [5.733, 3.445, 0.249], [0.039, 0.916, 5.582], [4.914, 4.794, 7.274], [3.905, 8.964, 2.665], [6.482, 7.299, 6.943], [9.424, 9.092, 8.029], [6.717, 6.193, 4.479], [8.822, 1.823, 2.993], [6.972, 1.915, 5.232], [5.971, 1.19, 2.583], [6.699, 3.694, 2.852], [3.753, 1.099, 0.251], [4.09, 7.119, 5.33], [0.605, 4.116, 7.636], [4.062, 8.951, 7.63]], "O": [[1.612, 2.54, 3.914], [9.07, 3.474, 5.431], [4.746, 6.162, 2.503], [1.773, 8.587, 6.161], [4.499, 1.983, 7.607], [7.573, 5.153, 8.113], [6.41, 8.356, 1.83], [1.14, 2.136, 1.096], [1.755, 4.869, 5.165], [9.213, 5.558, 3.301], [4.2, 4.345, 4.522], [2.67, 6.362, 7.32], [4.038, 1.588, 4.916], [6.753, 0.045, 8.477], [1.976, 0.948, 7.693], [3.611, 3.009, 2.206], [9.513, 7.585, 1.516], [8.347, 2.029, 7.685], [8.653, 0.932, 0.373], [7.343, 5.697, 1.219], [5.643, 6.839, 9.226], [1.94, 8.73, 0.368], [1.18, 0.056, 3.031], [1.862, 7.007, 3.375], [5.949, 8.85, 4.479], [8.879, 7.979, 4.159], [2.887, 4.187, 9.304], [1.317, 4.85, 1.766]], "Si": [[8.416, 6.464, 4.489], [6.069, 5.851, 7.83], [7.112, 2.124, 3.45], [3.493, 0.738, 8.334], [0.868, 0.045, 6.86], [9.262, 2.127, 1.33], [0.531, 1.331, 3.903], [5.564, 9.293, 2.869], [3.138, 7.86, 6.666], [7.001, 4.031, 1.197], [8.506, 2.044, 5.951], [8.266, 0.521, 8.599], [5.882, 7.428, 5.299], [0.334, 4.608, 6.069]]}}, "structure_relaxed_by_dft": {"cubic_cell_side_angstrom": 9.723, "positions_angstrom": {"Al": [[8.757, 3.782, 8.512], [5.72, 8.419, 8.218], [4.504, 3.595, 8.611], [0.451, 8.093, 9.653], [1.236, 5.343, 3.476], [5.936, 6.82, 1.311], [2.267, 3.482, 1.129], [3.626, 5.313, 5.956], [8.704, 6.634, 7.587], [3.591, 7.363, 3.404], [4.961, 2.09, 1.303], [5.293, 1.766, 5.963], [9.279, 5.76, 1.256], [2.9, 9.648, 1.346], [5.633, 4.969, 3.625], [3.33, 2.775, 3.945], [1.659, 5.353, 8.496], [0.438, 8.164, 3.077]], "N": [[8.611, 3.636, 0.656], [0.151, 6.357, 9.081], [9.203, 6.073, 5.954], [5.731, 3.441, 0.239], [0.041, 0.935, 5.598], [4.9, 4.798, 7.271], [3.949, 8.939, 2.635], [6.526, 7.301, 6.947], [9.438, 9.112, 8.047], [6.714, 6.186, 4.477], [8.82, 1.848, 2.997], [6.967, 1.913, 5.228], [5.988, 1.176, 2.575], [6.68, 3.69, 2.849], [3.803, 1.083, 0.211], [4.1, 7.107, 5.329], [0.619, 4.109, 7.652], [4.072, 8.947, 7.62]], "O": [[1.6, 2.533, 3.902], [9.037, 3.489, 5.463], [4.738, 6.155, 2.517], [1.761, 8.576, 6.183], [4.504, 1.992, 7.583], [7.563, 5.161, 8.106], [6.454, 8.34, 1.854], [1.126, 2.165, 1.061], [1.743, 4.849, 5.171], [9.202, 5.553, 3.294], [4.188, 4.322, 4.529], [2.662, 6.366, 7.312], [4.025, 1.566, 4.904], [6.765, 0.024, 8.514], [1.991, 0.951, 7.69], [3.61, 2.973, 2.194], [9.53, 7.587, 1.532], [8.331, 2.039, 7.693], [8.634, 0.956, 0.396], [7.316, 5.701, 1.211], [5.642, 6.849, 9.223], [1.993, 8.663, 0.309], [1.145, 0.043, 3.092], [1.854, 7.008, 3.405], [5.963, 8.844, 4.491], [8.834, 7.981, 4.166], [2.886, 4.208, 9.311], [1.327, 4.863, 1.776]], "Si": [[8.409, 6.456, 4.483], [6.065, 5.845, 7.834], [7.107, 2.123, 3.443], [3.513, 0.748, 8.296], [0.874, 0.055, 6.866], [9.265, 2.152, 1.335], [0.52, 1.329, 3.907], [5.605, 9.281, 2.88], [3.143, 7.861, 6.658], [6.984, 4.042, 1.197], [8.497, 2.048, 5.963], [8.271, 0.534, 8.613], [5.896, 7.425, 5.298], [0.329, 4.606, 6.092]]}}, "run_times": ["a learned potential's quench at 7 K/ps in LAMMPS, 4 melts to a run, 4 runs (397 to 402 atoms): 3,713 to 5,318 s each on 4 vCPUs (AMD EPYC).", "a learned potential's quench of 6 small cells in LAMMPS (78 atoms): 305 s on 4 vCPUs (AMD EPYC).", "r²SCAN relaxation, 6 runs (78 to 80 atoms): 10 to 17 s each on 16 vCPUs (AMD EPYC, Intel Xeon).", "r²SCAN single point, 6 runs (78 to 80 atoms): 4 to 7 s each on 16 vCPUs (AMD EPYC, Intel Xeon).", "HSE06 single point, 6 runs (78 to 80 atoms): 10 to 17 s each on 16 vCPUs (AMD EPYC, Intel Xeon)."]}